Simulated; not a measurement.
{"formula": "FrGd2F7", "space_group": "Cmmm", "property": "altermagnetism and spin splitting", "method": {"name": "r²SCAN", "program": "dft", "known_error": "Its classing of a given order agreed with a second analysis for all 137 antiferromagnets in our tests, so it is as sure as the calculated order and structure."}, "notes": ["These values belong to the calculated collinear order, which may well not be the real one, and another order would have others.", "The values leave out spin–orbit coupling.", "The remaining notes are on the crystal's structure and ground state.", "Nearly all the compounds of Fr from which the hull is built are copies of like elements' compounds, so a missing competing phase is likelier than usual.", "The gap of a halide in r²SCAN is typically 25 to 35% too narrow, by our tests.", "With spin–orbit coupling a gap in r²SCAN is usually too narrow, so it needn't be nearer the real one than the gap without.", "r²SCAN can choose the wrong magnetic order, or give one to a crystal that really has none."], "caution": "The crystal's structure or ground state is in some doubt; see the notes after the results.", "values": {"is_altermagnet": false, "largest_spin_moment_within_a_sphere_μB": 6.85}, "structure": {"cell": {"a": 7.139, "b": 11.801, "c": 4.487}, "sites": [["Fr", "2a", 0, 0, 0], ["Gd", "4j", 0, 0.3086, 0.5], ["F", "2c", 0.5, 0, 0.5], ["F", "4i", 0, 0.2989, 0], ["F", "8q", 0.1886, 0.1494, 0.5]], "relaxed_in": "r²SCAN", "starting_structure": "a guess, made by putting other elements into another crystal's structure, with its cell estimated from like compounds, by learned potentials and a fit to DFT's volumes"}, "ground_state": {"method": "r²SCAN", "program": "dft", "energy_above_hull_meV_per_atom": 0, "magnetic_order": "antiferromagnetic", "kind_of_order_is_decided_in_this_method": false}, "notes_on_the_results": {"notes": ["In the calculated order, spins are parallel out to 3.83 Å, and opposed in all of the Gd–Gd pairs at 4.49 Å and in all at 4.52 Å. The real crystal's pattern can be another.", "It isn't an altermagnet, since a translation takes one spin's atoms to the other's, which makes the two spins' bands the same at every k-point. None of the orders that were searched is one.", "The remaining notes are on the crystal's structure and ground state.", "The magnetic order is undecided, since the lowest states are too close to rank with confidence.", "The gap depends on the order: in r²SCAN and on the same k-points, another state, with a net moment of 14.0 μB per formula unit, has a gap that is 0.08 eV narrower."]}}